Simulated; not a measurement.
{"property": "binding of a point defect to a dislocation", "host": "W", "host_structure": "bcc", "dislocation": "1/2⟨111⟩ 71° mixed dislocation", "burgers_vector": "1/2⟨111⟩, 2.73 Å long", "line": "⟨111⟩", "glide_plane": "{110}", "defect": "Mo in place of W", "series": ["Substitutes for W, and its vacancy, at the 1/2⟨111⟩ 71° mixed dislocation in W, by defect", "Mo in place of W at the dislocations of W, by dislocation", "Substitutional Mo at the 1/2⟨111⟩ 71° mixed dislocation in bcc elements, by host"], "definition": "The defect's energy in the perfect crystal less that at its best place found at the core, each over the same cell without it, so that a positive value means attraction. The defect is defined by the atoms added and removed, and may take any shape.", "cell": "A periodic cell of 609 atoms, 8.2 Å long along the line, has two straight dislocations of opposite sign. Each lies 22 Å from the nearest other, and the cell was strained to cancel its mean normal stresses across the line, which leaves shear stresses of up to 0.9 GPa. One dislocation takes the defect.", "method": "Plane-wave PAW DFT in our DFT code, at 0 K, with no vibrations or spin–orbit coupling. Every run has a cutoff of 330 eV (the middle of its fade, and below the program's default for many elements), with our DFT code's larger frozen core for W, and Gaussian smearing of 0.25 eV. PBEsol relaxed the structures, at its own lattice. The values in r²SCAN and RPBE are single points on those, scaled to each one's own volume. Each supercell's energy follows our DFT code's search for lower electronic states, magnetic ones included. The reference is a perfect supercell of 216 atoms with the same length along the line. Forces are under 0.02 eV/Å, with the atoms over 11 Å across the line from the defect held, on a 1×1×2 k-mesh that is shifted by a quarter step. Half-shifted meshes of 2×2×8 and 3×3×8 in the two cells, run from the same moments with no new search, change PBEsol's binding by +0.00 eV, which is added to each method's value. They also decide between places within 0.08 eV.", "search": "At the core the learned potential PET-MAD made 31 relaxations, from unlike sites and from random leaps. DFT relaxed 5 structures: the lowest of those and some sites picked for their strain or bonding. The perfect crystal was searched likewise, with 1 in DFT.", "known_errors": "This kind of calculation narrowly missed its check against measurements. r²SCAN gave 9 of 13 bindings within a factor of 1.5 (median error 18%), while H in Al, N in Fe, O in Ta and Ag in Al were 36 to 70% too weak. Differences between like cases had 13 of 16 signs right, but a median error of 53%, where 50% was allowed. That covers only the hosts Al, Fe, Ni, Cu, Ag, Ta and W. In a test with embedded-atom potentials, this cell bound a vacancy 9% more strongly in W and 9% more strongly in Fe than a cell over twice as wide. In 5 DFT repeats, a line at least half as long again changed the binding by 0.015 eV (3%) on average. In 11 random cases, a search twice as wide and from another seed changed none by over 0.03 eV (3%). On nine bindings in Al, Cu, Mo and W, eight of them in smaller cells, r²SCAN in VASP differed by 0.012 eV (2%) on average, and by at most 0.035 eV (9%). On 27 in Al, Nb and Ta it differed by 0.029 eV (4%) on average, and most for Fe, whose moments differed too: by 0.12 eV (14%) in Ta, and by 0.23 eV in Nb, where our DFT code found no binding. In 58 tests of r²SCAN, PBEsol and RPBE on small cells, these settings gave forces within 0.5% of those at 600 eV with the default cores.", "binding_energy_eV": {"PBEsol": 0.12, "r²SCAN": 0.11, "RPBE": 0.11}, "agreement": "All find attraction. They span 0.01 eV, or 9% of their mean size.", "by_place": {"about": "PBEsol's binding at each unlike place that it relaxed, on the relaxations' mesh, plus the finer meshes' change of the best place's binding. So the other rows can be 0.1 eV off.", "columns": ["x from the core's middle (Å)", "y", "the clean site's volume (% over the crystal's)", "nearest atoms", "binding (eV)"], "rows": [[1.2, -0.5, -2.9, "10 W at 2.46–3.05 Å", 0.12], [-3.5, -0.3, -1.5, "11 W at 2.51–3.10 Å", 0.08], [-1.6, 1.9, 13.0, "11 W at 2.67–3.30 Å", 0.07], [0.0, -2.7, -5.1, "14 W at 2.60–3.12 Å", 0.07], [-16.2, 0.2, -0.1, "14 W at 2.72–3.16 Å", 0.0, "between the dislocations"]]}, "structures_in_PBEsol": {"about": "Of the main states. Atoms are given in Å from the guest, with z along the line, and at the core y normal to {110}. The crystal's nearest neighbours are 2.73 Å apart. A Löwdin charge depends on its basis, and suits only a comparison of the two places.", "clean_core": {"atoms_unlike_the_crystal's_by_common_neighbour_analysis_in_2.73_ang_of_line": {"other": 4}}, "at_the_core": {"ang_from_the_core's_middle": 1.3, "side": "the extra half-plane's (compressed)", "clean_site's_Voronoi_volume_percent_over_the_crystal's": -2.9, "nearest_atoms": "10 W at 2.46–3.05 Å", "ang_off_its_site": 0.01, "host_atoms_that_moved_over_0.3_bonds": 0, "Lowdin_charge_e": 0.09, "moment_added_to_the_cell_muB": 0.0, "atoms": ["Mo 0.00 0.00 0.00", "W -2.30 0.00 -0.88", "W 2.37 0.18 0.83", "W -1.15 -2.26 0.92", "W 1.30 -2.17 -0.95", "W 0.48 2.39 -1.20", "W 0.00 0.01 -2.73", "W 0.00 0.01 2.73", "W 0.48 2.39 1.54", "W -2.32 -0.01 1.85", "W 2.38 0.18 -1.90", "W 1.31 -2.17 1.78", "W -1.15 -2.26 -1.81", "W -2.77 2.39 0.32"]}, "in_the_perfect_crystal": {"nearest_atoms": "14 W at 2.73–3.15 Å", "ang_off_its_site": 0.0, "host_atoms_that_moved_over_0.3_bonds": 0, "Lowdin_charge_e": 0.15, "moment_added_to_the_cell_muB": 0.0, "atoms": ["Mo 0.00 0.00 0.00", "W -1.29 -2.23 0.91", "W 1.29 -2.23 -0.91", "W -2.57 0.00 -0.91", "W 2.57 0.00 0.91", "W 1.29 2.23 -0.91", "W -1.29 2.23 0.91", "W 0.00 0.00 -2.73", "W 0.00 0.00 2.73", "W 1.29 -2.23 1.82", "W -1.29 -2.23 -1.82", "W -2.58 0.00 1.82", "W -1.29 2.23 -1.82", "W 2.58 0.00 -1.82", "W 1.29 2.23 1.82"]}}, "run_times": ["PBEsol relaxation of the host alone in the dipole's cell, with a search for lower electronic states, in our DFT code (609 atoms): 134 s on one H200.", "a search of a defect's sites and shapes, with the learned potential PET-MAD, 2 runs (216 to 609 atoms): 77 to 107 s each on 16 vCPUs (AMD EPYC).", "PBEsol relaxation of the defect in the dipole's cell, with a search for lower electronic states, in our DFT code, 5 runs (609 atoms): 121 to 134 s each on one H100.", "PBEsol single point of the host alone in the dipole's cell, on a finer mesh, in our DFT code (609 atoms): 82 s on one H100.", "PBEsol single point of the defect in the dipole's cell, on a finer mesh, in our DFT code, 3 runs (609 atoms): 85 to 89 s each on one H100.", "r²SCAN single point of the defect in the dipole's cell, with a search for lower electronic states, in our DFT code (609 atoms): 191 s on one H100.", "r²SCAN single point of the host alone in the dipole's cell, with a search for lower electronic states, in our DFT code (609 atoms): 190 s on one H200.", "RPBE single point of the defect in the dipole's cell, with a search for lower electronic states, in our DFT code (609 atoms): 110 s on one H100.", "RPBE single point of the host alone in the dipole's cell, with a search for lower electronic states, in our DFT code (609 atoms): 99 s on one H100.", "PBEsol relaxation of the host alone in the perfect supercell, with a search for lower electronic states, in our DFT code (216 atoms): 1,036 s on 8 vCPUs (AMD EPYC).", "PBEsol relaxation of the defect in the perfect supercell, with a search for lower electronic states, in our DFT code (216 atoms): 1,102 s on 8 vCPUs (AMD EPYC).", "PBEsol single point of the host alone in the perfect supercell, on a finer mesh, in our DFT code (216 atoms): 25 s on one H200.", "PBEsol single point of the defect in the perfect supercell, on a finer mesh, in our DFT code (216 atoms): 24 s on one H200.", "r²SCAN single point of the defect in the perfect supercell, with a search for lower electronic states, in our DFT code (216 atoms): 1,737 s on 8 vCPUs (AMD EPYC).", "r²SCAN single point of the host alone in the perfect supercell, with a search for lower electronic states, in our DFT code (216 atoms): 1,299 s on 8 vCPUs (AMD EPYC).", "RPBE single point of the defect in the perfect supercell, with a search for lower electronic states, in our DFT code (216 atoms): 1,020 s on 8 vCPUs (AMD EPYC).", "RPBE single point of the host alone in the perfect supercell, with a search for lower electronic states, in our DFT code (216 atoms): 767 s on 8 vCPUs (AMD EPYC)."]}